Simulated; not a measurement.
{"film": "amorphous In–Ga–Zn oxide (In:Ga:Zn = 1:2:1)", "defect": "two H in an oxygen vacancy", "series": "Pairs of H in oxygen vacancies in amorphous In–Ga–Zn oxide (In:Ga:Zn = 1:2:1), from site to site", "method": "Plane-wave PAW DFT in our DFT code, at the one k-point (¼, ¼, ¼) and at the film's own fixed lattice. r²SCAN found the structures, with the middle of a smooth cutoff at 330 eV in the searches and then at 540 eV. HSE06, DD-PBE0 and HISS are single points at those structures, at 510 eV. DD-PBE0 has 1/ε∞ = 0.287 of exact exchange, by the film's calculated ε∞, and HISS is a double range-separated hybrid. An even number of electrons was relaxed without spin, and then tested for a lower magnetic state in r²SCAN, but in the hybrids only at saddles with a narrow gap. \"HSE06, relaxed\" is no single point, but has each structure converged again in HSE06. At each charge DFT relaxed starting structures about the site, and for a full shell that stayed there a learned potential proposed more. The lowest form at the site was taken, which needn't be the lowest in the cell. Where hops were searched, it then settled, step by step, into any lower minimum that it reaches with its electrons kept, either over less than 0.2 eV or, if that minimum is no hop away, by a way no higher than its lowest hop. Values are for the settled form unless they say otherwise. At charge 0 only forms with both H on metals were searched, and others may lie lower. At +2, which was searched less widely, the pair is H₂, or one H on metal with a hydroxyl near it. A hop moves an O or H by over 1.5 Å to another site, or changes what an H is bonded to. It keeps any trapped electrons at every minimum and saddle on its way, and in r²SCAN has a barrier back of at least 0.15 eV. Its barrier is r²SCAN's highest saddle over the start, with no zero-point energy or correction for images. Where it has several, those within 0.1 eV of that one were tested too, and some lower ones, as where its prefactor is large. Its rate adds the waiting time over any of them that lengthens the wait by a quarter or more in some method. An untested one may still be the slowest. A rate is along that one way, and counts no time in any minimum but the start. A hop's end may fall further. A single hop may be undone, so these aren't the activation energies of diffusion. Climbing-image nudged elastic bands (NEBs) ran towards the likeliest neighbouring minima. A saddle was sought at each hump, and any that converged was relaxed down both sides, until saddles, or NEBs with no hump, joined the two ends, or a few rounds had run. The lowest hops found are given, with each sort of end in turn. Rates are from harmonic transition-state theory with quantum modes and no thermal expansion, times Skodje and Truhlar's tunnelling factor for a parabolic barrier. A prefactor is one saddle's rate divided by exp(−barrier/kT), so it includes the zero-point energy, which the barrier leaves out. Every method's rate has r²SCAN's prefactor, in which any other mode within 15 cm⁻¹ of zero counts as 15. The modes are the whole cell's, at the lower cutoff. Structures and charges are r²SCAN's. In, Ga and Zn count as bonded to O within 2.65, 2.35 and 2.5 Å, and to H within 2.45, 2.2 and 2.25. A bond to O is broken or made if it passes that by 0.15 Å on both sides. Coordinates are in Å from the O, the vacant site, the H or the middle of two H.", "film's_making": "The film is modelled by 8 cubic, periodic and stoichiometric cells of 171 atoms, with no surface and no hydrogen of their own. A learned potential cooled each from a melt, at 10 K/ps from 1,900 to 700 K, at no pressure. r²SCAN relaxed the cells to zero pressure, though a cube keeps a shear stress of about 1 GPa, and aged them: it put a vacancy (neutral, and +2) or a proton at each O, or a hydride beside each metal atom, relaxed, undid that and relaxed again, and kept any form that was over 0.04 eV lower with no O–O or metal–metal bond. A wider search can still find lower ones. A sputtered or ALD film isn't made so, and its structure may differ.", "known_errors": "At 34 sites r²SCAN's search was repeated with twice the effort and another seed. Of their 50 lowest barriers, 37 stayed within 0.05 eV. The rest moved by a median of 24%, and three several-fold, mostly as the defect began in another form. At the full cutoff and with opposite finite differences, 12 hops' r²SCAN prefactors moved by 0.08 of a decade (root mean square; 20%), but the harmonic approximation itself wasn't tested. Converged again in cells eight times as large, in r²SCAN at the lower cutoff, 61 barriers moved by 0.10 eV (root mean square; 12% of their mean), and most where the defect rearranges the film widely. Nine more had saddles whose filled level lay over r²SCAN's conduction edge or within 0.3 eV of it, and at least four of those ionised. Even with their electrons kept at the defect, the nine fell by 25% on average (17% in HSE06 at those structures), and two by over 75%. At the same structures, 31 r²SCAN barriers differed in VASP by 0.05 eV (root mean square; 6%). Against the RPA at the same structures, 36 barriers of defects with H were on average 12% lower in r²SCAN, and 7 to 8% in HSE06 and DD-PBE0, while HISS's scattered by 12%. For 24 of bare vacancies, the root mean square difference was 5% in HSE06 and DD-PBE0, 10% in r²SCAN and 14% in HISS.", "lab_check": "We found no measured barrier or rate that is known to be this defect's, so these values are unchecked. Models of films' anneals and transistors' drift that were built on like calculations have missed their tests against measurements.", "cell": {"atoms": "In18 Ga36 Zn18 O99", "side_Å": 12.83, "film's_density_g/cm³": 5.66}, "site": "cell 3, site 150 (InGa2Zn), an O that was chosen at random, apart from its cell's others", "charges": [{"charge": "0", "start": {"vacant_O_site_in_the_perfect_film": {"its_metals_(and_how_many_O_each_has)": "Ga at 1.95 Å (4 O), Ga at 1.98 Å (5 O), Zn at 2.03 Å (4 O), In at 2.16 Å (5 O)", "Bader_charge_e": -1.32, "electron's_potential_energy_over_the_mean_at_O_eV": -0.36}, "hydrogen_is": "two H on metals", "hydrogen": [{"nearest_O_Å": 2.575, "its_metals": "Ga at 1.66 Å (4 O), Zn at 1.92 Å (3 O), In at 2.40 Å (5 O)", "other_H_Å": 2.479, "Bader_charge_e": -0.49}, {"nearest_O_Å": 2.321, "its_metals": "In at 1.79 Å (5 O), Zn at 2.02 Å (4 O)", "other_H_Å": 2.479, "Bader_charge_e": -0.42}]}, "search": "61 relaxations at neighbouring places, 20 NEBs and 23 saddles", "ionising": "It can give electrons to the conduction band, as it becomes one H on metal and a hydroxyl. In r²SCAN the lowest such way found has its top 0.78 eV over the start. That is only an upper bound, and has no rate, since the band lies well over its true edge at this k-point.", "hops": [{"hop": "H moves among the metals", "saddles_on_the_way": 2, "H_moves_Å": [3.53, 1.99], "film's_change": {"furthest_move": "O by 0.79 Å", "move_over_0.5_Å": "1 O and 1 Ga", "bonds_broken": "1 Ga–O and 1 Zn–O", "bonds_made": "1 Zn–O"}, "saddle": {"its_unstable_mode_moves_most": "H", "hydrogen": [{"nearest_O_Å": 2.403, "its_metals": "Ga at 1.62 Å (4 O)", "other_H_Å": 3.296, "Bader_charge_e": -0.45}, {"nearest_O_Å": 2.584, "its_metals": "Zn at 1.70 Å (3 O), In at 1.87 Å (5 O)", "other_H_Å": 3.296, "Bader_charge_e": -0.45}], "atoms_within_3.5_Å_of_the_moving_H_xyz": "H 0.00 0.00 0.00; Ga 0.09 -1.09 -1.19; Zn -0.40 2.04 1.09; O -0.91 0.22 -2.21; O 0.00 0.63 2.34; O 1.19 -2.12 0.17; In 0.12 -1.49 2.05; Zn -2.66 0.29 0.47; O 0.81 2.59 -0.39; O -1.31 -2.39 -1.13; O -2.11 2.06 0.17; Zn -0.84 2.15 -1.88; O 3.10 0.32 0.05; O -2.40 -1.25 1.54; H 2.17 0.21 -2.47; Ga 2.93 -1.54 0.05; In 2.40 1.81 -1.53", "imaginary_wavenumber_cm⁻¹": 151}, "end": {"hydrogen_is": "two H on metals", "hydrogen": [{"nearest_O_Å": 2.399, "its_metals": "Zn at 1.75 Å (3 O), Ga at 1.86 Å (4 O), In at 2.27 Å (6 O)", "other_H_Å": 3.935, "Bader_charge_e": -0.51}, {"nearest_O_Å": 2.59, "its_metals": "Zn at 1.71 Å (3 O), In at 1.89 Å (5 O)", "other_H_Å": 3.935, "Bader_charge_e": -0.45}]}, "end_over_the_start_eV": {"r²SCAN": 0.2, "HSE06": 0.23, "DD-PBE0": 0.25, "HISS": 0.32, "HSE06, relaxed": 0.24}, "barrier_eV": {"r²SCAN": 0.39, "HSE06": 0.48, "DD-PBE0": 0.52, "HISS": 0.63, "HSE06, relaxed": 0.49}, "barrier's_range_across_methods": {"eV": 0.24, "percent_of_their_mean": 48}, "zero-point_change_eV": -0.04, "rates": {"100 °C": {"prefactor_THz": 5.1, "log10_of_the_rate_per_second": {"r²SCAN": 7.5, "HSE06": 6.2, "DD-PBE0": 5.7, "HISS": 4.2, "HSE06, relaxed": 6.0}, "range_in_decades": 3.3, "H's_rate_over_D's": 1.1}, "250 °C": {"prefactor_THz": 4.4, "log10_of_the_rate_per_second": {"r²SCAN": 8.9, "HSE06": 8.0, "DD-PBE0": 7.6, "HISS": 6.5, "HSE06, relaxed": 7.9}, "range_in_decades": 2.4, "H's_rate_over_D's": 1.1}, "400 °C": {"prefactor_THz": 4.1, "log10_of_the_rate_per_second": {"r²SCAN": 9.7, "HSE06": 9.0, "DD-PBE0": 8.7, "HISS": 7.9, "HSE06, relaxed": 8.9}, "range_in_decades": 1.8, "H's_rate_over_D's": 1.1}}}, {"hop": "H moves among the metals", "saddles_on_the_way": 1, "H_moves_Å": [0.59, 2.09], "film's_change": {"furthest_move": "Ga by 0.50 Å", "bonds_broken": "1 Ga–O"}, "saddle": {"its_unstable_mode_moves_most": "H", "hydrogen": [{"nearest_O_Å": 2.582, "its_metals": "Zn at 1.73 Å (3 O), In at 1.91 Å (5 O)", "other_H_Å": 3.492, "Bader_charge_e": -0.46}, {"nearest_O_Å": 2.492, "its_metals": "Zn at 1.70 Å (4 O)", "other_H_Å": 3.492, "Bader_charge_e": -0.47}], "atoms_within_3.5_Å_of_the_moving_H_xyz": "H 0.00 0.00 0.00; Zn -0.55 0.86 -1.36; Ga 1.82 -1.06 0.78; O 1.52 0.42 1.92; O -0.89 -0.92 -2.15; O 2.48 0.49 -0.38; Ga 1.71 1.83 0.70; O 0.64 2.82 -0.40; Zn 0.77 -1.83 -2.30; O -2.09 2.05 -0.81; O 1.58 -2.53 -0.58; O 0.76 -2.24 1.99; Zn -2.23 -1.92 -1.11; O -2.32 -0.56 2.17; In -3.08 0.79 0.58; O -1.61 2.04 2.08; H -3.36 -0.88 -0.33", "imaginary_wavenumber_cm⁻¹": 135}, "end": {"hydrogen_is": "two H on metals", "hydrogen": [{"nearest_O_Å": 2.585, "its_metals": "Zn at 1.73 Å (3 O), In at 1.90 Å (5 O)", "other_H_Å": 3.632, "Bader_charge_e": -0.46}, {"nearest_O_Å": 2.377, "its_metals": "Ga at 1.58 Å (5 O)", "other_H_Å": 3.632, "Bader_charge_e": -0.42}]}, "end_over_the_start_eV": {"r²SCAN": 0.15, "HSE06": 0.17, "DD-PBE0": 0.17, "HISS": 0.17, "HSE06, relaxed": 0.18}, "barrier_eV": {"r²SCAN": 0.48, "HSE06": 0.59, "DD-PBE0": 0.62, "HISS": 0.74, "HSE06, relaxed": 0.6}, "barrier's_range_across_methods": {"eV": 0.26, "percent_of_their_mean": 43}, "zero-point_change_eV": -0.09, "rates": {"100 °C": {"prefactor_THz": 18.0, "log10_of_the_rate_per_second": {"r²SCAN": 6.7, "HSE06": 5.3, "DD-PBE0": 4.9, "HISS": 3.2, "HSE06, relaxed": 5.1}, "range_in_decades": 3.5, "H's_rate_over_D's": 1.4}, "250 °C": {"prefactor_THz": 11.0, "log10_of_the_rate_per_second": {"r²SCAN": 8.4, "HSE06": 7.4, "DD-PBE0": 7.1, "HISS": 5.9, "HSE06, relaxed": 7.2}, "range_in_decades": 2.5, "H's_rate_over_D's": 1.3}, "400 °C": {"prefactor_THz": 8.6, "log10_of_the_rate_per_second": {"r²SCAN": 9.3, "HSE06": 8.5, "DD-PBE0": 8.3, "HISS": 7.4, "HSE06, relaxed": 8.4}, "range_in_decades": 2.0, "H's_rate_over_D's": 1.2}}}, {"hop": "from two H on metals to H₂", "saddles_on_the_way": 2, "H_moves_Å": [1.29, 2.61], "film's_change": {"furthest_move": "O by 0.63 Å", "move_over_0.5_Å": "2 O and 1 Ga", "bonds_broken": "1 Zn–O", "bonds_made": "2 Ga–O"}, "saddle": {"its_unstable_mode_moves_most": "H", "hydrogen": [{"nearest_O_Å": 2.443, "its_metals": "Ga at 1.85 Å (3 O), Zn at 2.05 Å (3 O), In at 2.09 Å (5 O)", "other_H_Å": 1.07, "Bader_charge_e": -0.16}, {"nearest_O_Å": 2.484, "its_metals": "Zn at 1.74 Å (3 O), Ga at 2.13 Å (4 O)", "other_H_Å": 1.07, "Bader_charge_e": -0.36}], "atoms_within_3.5_Å_of_the_moving_H_xyz": "H 0.00 0.00 0.00; H 0.34 0.05 -1.01; Ga -1.28 -0.81 1.06; Zn 1.54 -1.17 -0.69; In 0.38 1.62 1.26; O -1.15 2.10 -0.46; O -1.26 -2.19 -0.29; Ga -0.65 1.50 -2.21; O 1.61 -2.12 0.98; O 1.36 0.22 2.71; O -2.90 0.13 1.03; O -1.63 -0.06 -2.61; O 1.40 2.82 -0.24; O 3.08 -0.03 -0.82; O 1.06 -1.86 -2.43; Ga 0.98 -1.60 2.68; O -0.87 -1.71 2.65; Zn 2.52 1.69 -1.40; In -1.02 -2.15 -2.39; O 1.08 1.50 -2.91", "imaginary_wavenumber_cm⁻¹": 900}, "end": {"hydrogen_is": "H₂", "hydrogen": [{"nearest_O_Å": 2.415, "its_metals": "Zn at 2.13 Å (3 O)", "other_H_Å": 0.752, "Bader_charge_e": -0.04}, {"nearest_O_Å": 2.122, "its_metals": "Zn at 2.07 Å (3 O)", "other_H_Å": 0.752, "Bader_charge_e": -0.03}], "trapped_electrons": {"of_the_highest_filled_level": "Ga with 3 O has 19% (and gains 0.64 e), In with 4 O has 17% (and gains 0.53 e)", "closest_of_those_metals": "Ga–In at 2.69 Å, against 3.50 in the perfect film"}}, "end_over_the_start_eV": {"r²SCAN": 0.74, "HSE06": 0.79, "DD-PBE0": 0.87, "HISS": 1.08}, "barrier_eV": {"r²SCAN": 1.37, "HSE06": 1.5, "DD-PBE0": 1.59, "HISS": 1.8, "HSE06, relaxed": 1.51}, "barrier's_range_across_methods": {"eV": 0.44, "percent_of_their_mean": 28}, "zero-point_change_eV": -0.09, "rates": {"100 °C": {"prefactor_THz": 210.0, "log10_of_the_rate_per_second": {"r²SCAN": -4.1, "HSE06": -5.9, "DD-PBE0": -7.2, "HISS": -10.0, "HSE06, relaxed": -6.0}, "range_in_decades": 5.9, "H's_rate_over_D's": 2.3}, "250 °C": {"prefactor_THz": 96.0, "log10_of_the_rate_per_second": {"r²SCAN": 0.8, "HSE06": -0.5, "DD-PBE0": -1.4, "HISS": -3.4, "HSE06, relaxed": -0.5}, "range_in_decades": 4.2, "H's_rate_over_D's": 1.8}, "400 °C": {"prefactor_THz": 69.0, "log10_of_the_rate_per_second": {"r²SCAN": 3.6, "HSE06": 2.6, "DD-PBE0": 1.9, "HISS": 0.4, "HSE06, relaxed": 2.6}, "range_in_decades": 3.3, "H's_rate_over_D's": 1.6}}, "notes": ["At the end, relaxing in HSE06 led to another structure, with a move of 0.8 Å, so that has no value."]}], "notes": ["It also shifts to and from a neighbouring place, over less than 0.2 eV and with too low a barrier back to count as a hop."]}], "note_on_the_runs": "A run of rough relaxations has up to four, with the time of all and the steps of the longest.", "run_times": ["rough r²SCAN relaxations of a search, in our DFT code, 16 runs (172 atoms): 366 to 709 s each on 8 vCPUs (AMD EPYC, Intel Xeon).", "rough r²SCAN bands, with their saddles and descents, in our DFT code, 20 runs (172 atoms): 149 to 4,658 s each on 8 vCPUs (AMD EPYC).", "r²SCAN saddle search and single point, in our DFT code, 4 runs (172 atoms): 314 to 337 s each on 8 vCPUs (AMD EPYC).", "single points in HSE06, DD-PBE0, HISS, with the search for lower states, in our DFT code, 6 runs (172 atoms): 36 to 92 s each on one H200.", "HSE06 saddle search and single point, in our DFT code, 3 runs (172 atoms): 27 to 38 s each on one H200.", "r²SCAN relaxation and single point, in our DFT code, 3 runs (172 atoms): 251 to 365 s each on 8 vCPUs (AMD EPYC).", "HSE06 relaxation and single point, in our DFT code, 3 runs (172 atoms): 29 to 38 s each on one H200.", "the whole cell's rough r²SCAN force constants, by finite differences, in our DFT code, 4 runs (172 atoms): 160 to 196 s each on one H200."]}